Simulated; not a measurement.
{"series": "O at the grain boundaries of Al (fcc)", "what_changes": "the boundary", "about": "These values are gathered from the members' own records, and the series may have further members that aren't given here. A pair of members is compared in the methods that have both. The methods disagree on it if two put it in opposite orders, each by more than any stated margin, and it's otherwise too close to tell if one is within that margin. Signs are counted likewise. A percentage is null where the mean size is within the margin. Agreement between methods doesn't show that they're right.", "quantities": [{"quantity": "segregation energy, in eV: the guest's lowest form at the boundary less its lowest in the bulk, so negative where it's bound", "methods_and_checks": ["r²SCAN relaxations, from a learned potential's search, with the other methods as single points on those structures, scaled to their own lattices. They're at 0 K, with one guest in a small periodic cell. In our tests on 14 cases in metals, twice the area moved the lowest segregation energy by 0.04 eV on average (6% of the mean size, and at most 0.20 eV), and the change in the work of separation by 0.05 eV on average (5% of the mean size, and at most 0.39 eV). Harder searches on other potentials found a form over 0.05 eV lower, in the bulk or at the boundary, in none of 40 random cases, and on the faces in 1 of 40. This sort missed its lab check, of segregation energies in metals. Differences between guests' enthalpies in one metal were off by 0.43 eV, or 139% of their measured size. The median of three of our higher-energy boundaries stood for a polycrystal. Ours is the lowest site's energy at 0 K, while a measurement is made hot, and averages over many sites."], "members": [{"member": "Σ3 (111)[1-10] symmetric tilt boundary", "r²SCAN": -0.01, "PBEsol": -0.01, "RPBE": -0.01}, {"member": "Σ11 (113)[1-10] symmetric tilt boundary", "r²SCAN": -0.11, "PBEsol": -0.09, "RPBE": -0.09}, {"member": "Σ5 (001) twist boundary", "r²SCAN": -0.19, "PBEsol": -0.15, "RPBE": -0.15}, {"member": "Σ3 (112)[1-10] symmetric tilt boundary", "r²SCAN": -0.24, "PBEsol": -0.12, "RPBE": -0.14}, {"member": "Σ5 (310)[001] symmetric tilt boundary", "r²SCAN": -0.2, "PBEsol": -0.13, "RPBE": -0.13}, {"member": "Σ5 (210)[001] symmetric tilt boundary", "r²SCAN": -0.23, "PBEsol": -0.12, "RPBE": -0.14}], "agreement": {"margin": 0.05, "all methods": {"on_each_member's_sign": {"agree": 5, "disagree": 0, "too_close_to_tell": 1}, "on_each_pair's_order": {"agree": 6, "disagree": 0, "too_close_to_tell": 9}}, "PBEsol against r²SCAN": {"on_each_member's_sign": {"agree": 5, "disagree": 0, "too_close_to_tell": 1}, "on_each_pair's_order": {"agree": 6, "disagree": 0, "too_close_to_tell": 9}, "mean_difference": 0.06, "mean_absolute_difference_as_percent_of_the_mean_size": 36.7, "mean_absolute_difference_in_changes_between_members_as_percent_of_their_mean_size": 59.2}, "RPBE against r²SCAN": {"on_each_member's_sign": {"agree": 5, "disagree": 0, "too_close_to_tell": 1}, "on_each_pair's_order": {"agree": 6, "disagree": 0, "too_close_to_tell": 9}, "mean_difference": 0.0533, "mean_absolute_difference_as_percent_of_the_mean_size": 32.7, "mean_absolute_difference_in_changes_between_members_as_percent_of_their_mean_size": 48.7}}}, {"quantity": "change in the ideal work of separation, in eV for each guest, when the boundary is parted into two free faces, with the guest in its lowest form on or just under either face", "methods_and_checks": ["r²SCAN relaxations, from a learned potential's search, with the other methods as single points on those structures, scaled to their own lattices. They're at 0 K, with one guest in a small periodic cell. In our tests on 14 cases in metals, twice the area moved the lowest segregation energy by 0.04 eV on average (6% of the mean size, and at most 0.20 eV), and the change in the work of separation by 0.05 eV on average (5% of the mean size, and at most 0.39 eV). Harder searches on other potentials found a form over 0.05 eV lower, in the bulk or at the boundary, in none of 40 random cases, and on the faces in 1 of 40. This sort passed its lab check, of the sign of a guest's effect on cohesion in metals. Most of those measurements are loose, and the size of the change is unchecked."], "members": [{"member": "Σ3 (111)[1-10] symmetric tilt boundary", "r²SCAN": -0.88, "PBEsol": -0.74, "RPBE": -0.84}, {"member": "Σ11 (113)[1-10] symmetric tilt boundary", "r²SCAN": -0.45, "PBEsol": -0.39, "RPBE": -0.47}, {"member": "Σ5 (001) twist boundary", "r²SCAN": 0.08, "PBEsol": 0.04, "RPBE": -0.14}, {"member": "Σ3 (112)[1-10] symmetric tilt boundary", "r²SCAN": -0.6, "PBEsol": -0.6, "RPBE": -0.68}, {"member": "Σ5 (310)[001] symmetric tilt boundary", "r²SCAN": -0.32, "PBEsol": -0.32, "RPBE": -0.44}, {"member": "Σ5 (210)[001] symmetric tilt boundary", "r²SCAN": -0.32, "PBEsol": -0.32, "RPBE": -0.41}], "agreement": {"margin": 0.05, "all methods": {"on_each_member's_sign": {"agree": 5, "disagree": 1}, "on_each_pair's_order": {"agree": 13, "disagree": 0, "too_close_to_tell": 2}}, "PBEsol against r²SCAN": {"on_each_member's_sign": {"agree": 5, "disagree": 0, "too_close_to_tell": 1}, "on_each_pair's_order": {"agree": 14, "disagree": 0, "too_close_to_tell": 1}, "mean_difference": 0.0267, "mean_absolute_difference_as_percent_of_the_mean_size": 9.1, "mean_absolute_difference_in_changes_between_members_as_percent_of_their_mean_size": 18.7}, "RPBE against r²SCAN": {"on_each_member's_sign": {"agree": 5, "disagree": 1}, "on_each_pair's_order": {"agree": 13, "disagree": 0, "too_close_to_tell": 2}, "mean_difference": -0.0817, "mean_absolute_difference_as_percent_of_the_mean_size": 21.5, "mean_absolute_difference_in_changes_between_members_as_percent_of_their_mean_size": 27.9}}}]}